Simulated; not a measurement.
{"series": "Ordered monolayers: R = phenyl; bare monoclinic WO₃(001); 3.69 molecules per nm²", "what_changes": "the head", "about": "These values are gathered from the members' own records, and the series may have further members that aren't given here. A pair of members is compared in the methods that have both. The methods disagree on it if two put it in opposite orders, each by more than any stated margin, and it's otherwise too close to tell if one is within that margin. Signs are counted likewise. A percentage is null where the mean size is within the margin. Agreement between methods doesn't show that they're right.", "quantities": [{"quantity": "the energy of the equation, per molecule, in eV", "methods_and_checks": ["Plane-wave PAW DFT in VASP 6.6.1, at 0 K with no vibrations. rev-vdW-DF2 relaxed the structures, and r²SCAN+rVV10, optB88-vdW and BEEF-vdW are single points on those. These calculations missed our marks against measured monolayers, as their changes of work function are off by 69 to 87%, mostly too negative, and their energies are unchecked. A second, harder search of 55 random layers found a packing over 0.1 eV lower for 3 of them, by up to 0.3 eV (16%). It moved their changes of work function, which depend strongly on the packing, by about 0.14 eV (12%) on average, and by up to 1.6 eV."], "members": [{"member": "R–COOH → RCOO* + H*", "note": "Protons moved as it relaxed. In each cell the molecules have given none to the face, where by the equation they give 2. The values are of the relaxed structure.", "rev-vdW-DF2": -1.52, "r²SCAN+rVV10": -1.68, "optB88-vdW": -1.77, "BEEF-vdW": -1.02}, {"member": "R–NH₂ → RNH₂*", "rev-vdW-DF2": -1.5, "r²SCAN+rVV10": -1.63, "optB88-vdW": -1.73, "BEEF-vdW": -0.97}, {"member": "R–OH → RO* + H*", "note": "Protons moved as it relaxed. In each cell the molecules have given none to the face, where by the equation they give 2. The values are of the relaxed structure.", "rev-vdW-DF2": -1.29, "r²SCAN+rVV10": -1.41, "optB88-vdW": -1.51, "BEEF-vdW": -0.82}, {"member": "R–PO(OH)₂ → RPO₃H* + H*", "note": "Protons moved as it relaxed. In each cell the molecules have given none to the face, where by the equation they give 2. The values are of the relaxed structure.", "rev-vdW-DF2": -2.2, "r²SCAN+rVV10": -2.38, "optB88-vdW": -2.49, "BEEF-vdW": -1.53}, {"member": "R–SH → RS* + H*", "note": "Protons moved as it relaxed. In each cell the molecules have given none to the face, where by the equation they give 2. The values are of the relaxed structure.", "rev-vdW-DF2": -1.11, "r²SCAN+rVV10": -1.18, "optB88-vdW": -1.33, "BEEF-vdW": -0.61}, {"member": "R–SO₃H → RSO₃* + H*", "note": "Protons moved as it relaxed. In each cell the molecules have given none to the face, where by the equation they give 2. The values are of the relaxed structure.", "rev-vdW-DF2": -1.52, "r²SCAN+rVV10": -1.69, "optB88-vdW": -1.79, "BEEF-vdW": -0.97}], "agreement": {"margin": 0.1, "all methods": {"on_each_member's_sign": {"agree": 6, "disagree": 0}, "on_each_pair's_order": {"agree": 12, "disagree": 0, "too_close_to_tell": 3}}, "r²SCAN+rVV10 against rev-vdW-DF2": {"on_each_member's_sign": {"agree": 6, "disagree": 0}, "on_each_pair's_order": {"agree": 12, "disagree": 0, "too_close_to_tell": 3}, "mean_difference": -0.138, "mean_absolute_difference_as_percent_of_the_mean_size": 9.1, "mean_absolute_difference_in_changes_between_members_as_percent_of_their_mean_size": 11.9}, "optB88-vdW against rev-vdW-DF2": {"on_each_member's_sign": {"agree": 6, "disagree": 0}, "on_each_pair's_order": {"agree": 12, "disagree": 0, "too_close_to_tell": 3}, "mean_difference": -0.247, "mean_absolute_difference_as_percent_of_the_mean_size": 16.2, "mean_absolute_difference_in_changes_between_members_as_percent_of_their_mean_size": 8.4}, "BEEF-vdW against rev-vdW-DF2": {"on_each_member's_sign": {"agree": 6, "disagree": 0}, "on_each_pair's_order": {"agree": 12, "disagree": 0, "too_close_to_tell": 3}, "mean_difference": 0.537, "mean_absolute_difference_as_percent_of_the_mean_size": 35.2, "mean_absolute_difference_in_changes_between_members_as_percent_of_their_mean_size": 19.2}}}, {"quantity": "the change of work function, in eV", "methods_and_checks": ["Plane-wave PAW DFT in VASP 6.6.1, at 0 K with no vibrations. rev-vdW-DF2 relaxed the structures, and r²SCAN+rVV10, optB88-vdW and BEEF-vdW are single points on those. These calculations missed our marks against measured monolayers, as their changes of work function are off by 69 to 87%, mostly too negative, and their energies are unchecked. A second, harder search of 55 random layers found a packing over 0.1 eV lower for 3 of them, by up to 0.3 eV (16%). It moved their changes of work function, which depend strongly on the packing, by about 0.14 eV (12%) on average, and by up to 1.6 eV."], "members": [{"member": "R–COOH → RCOO* + H*", "note": "Protons moved as it relaxed. In each cell the molecules have given none to the face, where by the equation they give 2. The values are of the relaxed structure.", "rev-vdW-DF2": -2.35, "r²SCAN+rVV10": -2.39, "optB88-vdW": -2.37, "BEEF-vdW": -2.34}, {"member": "R–NH₂ → RNH₂*", "rev-vdW-DF2": -1.7, "r²SCAN+rVV10": -1.69, "optB88-vdW": -1.71, "BEEF-vdW": -1.68}, {"member": "R–OH → RO* + H*", "note": "Protons moved as it relaxed. In each cell the molecules have given none to the face, where by the equation they give 2. The values are of the relaxed structure.", "rev-vdW-DF2": -1.29, "r²SCAN+rVV10": -1.27, "optB88-vdW": -1.3, "BEEF-vdW": -1.26}, {"member": "R–PO(OH)₂ → RPO₃H* + H*", "note": "Protons moved as it relaxed. In each cell the molecules have given none to the face, where by the equation they give 2. The values are of the relaxed structure.", "rev-vdW-DF2": -2.16, "r²SCAN+rVV10": -2.18, "optB88-vdW": -2.17, "BEEF-vdW": -2.15}, {"member": "R–SH → RS* + H*", "note": "Protons moved as it relaxed. In each cell the molecules have given none to the face, where by the equation they give 2. The values are of the relaxed structure.", "rev-vdW-DF2": -1.82, "r²SCAN+rVV10": -1.85, "optB88-vdW": -1.82, "BEEF-vdW": -1.8}, {"member": "R–SO₃H → RSO₃* + H*", "note": "Protons moved as it relaxed. In each cell the molecules have given none to the face, where by the equation they give 2. The values are of the relaxed structure.", "rev-vdW-DF2": -2.59, "r²SCAN+rVV10": -2.61, "optB88-vdW": -2.61, "BEEF-vdW": -2.56}], "agreement": {"margin": 0.3, "all methods": {"on_each_member's_sign": {"agree": 6, "disagree": 0}, "on_each_pair's_order": {"agree": 12, "disagree": 0, "too_close_to_tell": 3}}, "r²SCAN+rVV10 against rev-vdW-DF2": {"on_each_member's_sign": {"agree": 6, "disagree": 0}, "on_each_pair's_order": {"agree": 12, "disagree": 0, "too_close_to_tell": 3}, "mean_difference": -0.0133, "mean_absolute_difference_as_percent_of_the_mean_size": 1.2, "mean_absolute_difference_in_changes_between_members_as_percent_of_their_mean_size": 4.8}, "optB88-vdW against rev-vdW-DF2": {"on_each_member's_sign": {"agree": 6, "disagree": 0}, "on_each_pair's_order": {"agree": 12, "disagree": 0, "too_close_to_tell": 3}, "mean_difference": -0.0117, "mean_absolute_difference_as_percent_of_the_mean_size": 0.6, "mean_absolute_difference_in_changes_between_members_as_percent_of_their_mean_size": 1.5}, "BEEF-vdW against rev-vdW-DF2": {"on_each_member's_sign": {"agree": 6, "disagree": 0}, "on_each_pair's_order": {"agree": 12, "disagree": 0, "too_close_to_tell": 3}, "mean_difference": 0.02, "mean_absolute_difference_as_percent_of_the_mean_size": 1.0, "mean_absolute_difference_in_changes_between_members_as_percent_of_their_mean_size": 1.8}}}]}